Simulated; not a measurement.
{"material": "amorphous As₃₆Si₈Se₅₆", "family": "chalcogenide glasses", "design": {"Ge": 0, "As": 36, "Sb": 0, "Si": 8, "Ga": 0, "chalcogens": {"Se": 100}}, "nominal_atomic_percent": {"As": 36, "Si": 8, "Se": 56.0}, "method": "One small cell of this glass, which a learned potential quenched from the melt. r²SCAN-D3 in the DFT code relaxed the atoms without spin, in a cell whose volume the potential had set, and HSE06 was run on the result. A gap lies between a cell's highest filled and lowest empty levels at Γ. The gap without tail states leaves about four orbitals per hundred atoms out of each band. The formation energy is from the elements' crystals, with no correction. The quench is many orders of magnitude faster than any real melt's, and the glass has no hydrogen or pores, so a deposited film may be denser or lighter. This composition may crystallise or unmix when it is really melted. In tests r²SCAN-D3 lowered the potential's resting cells by 20 to 75 meV/atom, so the potential's structures are approximate.", "check_against_measurements": "None of these values has been checked against measurements.", "atoms_in_the_cell": {"As": 28, "Se": 44, "Si": 6}, "shows_crystalline_order": false, "formation_energy_ev_per_atom": -0.117, "r2scan_gap_ev": 1.179, "r2scan_gap_without_tail_states_ev": 1.86, "hse06_gap_ev": 1.608, "hse06_gap_without_tail_states_ev": 2.356, "relaxation": {"converged": true, "steps": 44, "energy_change_ev": -3.456, "largest_force_left_ev_per_angstrom": 0.054}, "structure_from_the_learned_potential": {"cubic_cell_side_angstrom": 13.414, "positions_angstrom": {"As": [[10.169, 11.415, 3.91], [2.873, 11.07, 2.06], [5.592, 2.446, 2.905], [11.72, 2.593, 1.304], [3.862, 1.174, 5.778], [12.6, 5.29, 12.206], [2.754, 5.73, 4.087], [1.336, 3.029, 11.114], [9.331, 12.74, 10.36], [7.583, 3.968, 7.918], [10.298, 1.354, 13.077], [5.202, 3.462, 0.617], [0.272, 8.178, 4.393], [6.624, 1.519, 11.283], [4.368, 12.244, 5.118], [12.681, 0.595, 4.535], [8.366, 1.674, 1.204], [1.776, 4.858, 9.47], [6.475, 10.362, 2.944], [10.278, 9.424, 5.452], [0.014, 2.081, 7.579], [6.704, 0.495, 7.964], [7.267, 8.38, 11.97], [3.864, 8.406, 5.61], [10.449, 9.755, 8.872], [2.343, 12.549, 8.552], [9.768, 6.198, 9.145], [4.579, 4.801, 5.544]], "Se": [[3.312, 2.139, 3.619], [1.336, 10.366, 8.747], [8.552, 8.278, 8.821], [6.208, 4.604, 3.792], [11.224, 8.849, 1.731], [5.5, 6.839, 6.424], [9.088, 6.992, 12.706], [10.178, 10.549, 11.332], [7.082, 12.544, 11.218], [8.538, 6.94, 3.061], [5.09, 12.038, 1.916], [7.839, 12.004, 4.056], [1.329, 4.495, 13.012], [7.578, 3.787, 0.311], [4.841, 1.363, 12.914], [1.797, 7.005, 6.035], [12.088, 6.358, 4.408], [9.894, 2.48, 2.884], [2.215, 11.504, 4.368], [2.098, 3.328, 7.635], [11.117, 4.82, 0.65], [5.157, 1.72, 9.351], [12.369, 3.298, 10.861], [0.045, 10.177, 13.057], [9.449, 5.191, 6.968], [9.192, 11.676, 8.206], [7.919, 4.971, 10.103], [6.241, 1.52, 5.819], [12.574, 2.807, 5.421], [13.285, 13.144, 11.264], [7.676, 9.922, 0.714], [2.07, 7.933, 11.497], [4.137, 5.069, 9.993], [3.408, 11.555, 11.633], [4.831, 8.844, 9.548], [8.711, 1.85, 8.257], [12.622, 9.678, 5.96], [5.475, 7.01, 12.811], [4.32, 11.658, 7.468], [0.824, 13.404, 6.593], [1.78, 13.05, 1.132], [10.715, 13.114, 5.542], [10.832, 12.666, 0.734], [3.875, 7.693, 3.324]], "Si": [[2.862, 9.727, 10.327], [9.094, 8.186, 1.227], [1.361, 11.987, 12.583], [4.148, 7.151, 10.947], [10.541, 7.857, 3.676], [11.919, 11.701, 12.385]]}}, "structure_relaxed_by_dft": {"cubic_cell_side_angstrom": 13.414, "positions_angstrom": {"As": [[9.328, 11.428, 4.048], [3.096, 11.291, 2.248], [5.532, 2.304, 2.876], [11.794, 2.645, 2.549], [3.768, 1.373, 5.992], [12.305, 5.177, 12.138], [2.86, 6.023, 3.953], [0.852, 3.066, 10.604], [9.902, 12.35, 10.353], [7.867, 3.917, 7.961], [10.792, 1.918, 0.392], [5.242, 2.725, 0.403], [0.358, 8.058, 4.044], [7.374, 1.038, 11.434], [4.219, 12.412, 5.504], [12.084, 0.552, 4.01], [8.633, 1.955, 1.649], [1.362, 5.081, 9.257], [6.457, 10.039, 3.603], [10.577, 9.637, 5.342], [13.194, 1.95, 7.675], [6.865, 0.569, 8.011], [7.093, 8.29, 11.87], [4.598, 8.908, 4.89], [10.618, 9.414, 7.941], [1.958, 12.624, 8.916], [10.027, 6.296, 8.986], [4.772, 5.104, 5.276]], "Se": [[3.291, 2.232, 3.76], [0.984, 10.398, 9.076], [8.637, 8.32, 8.61], [5.994, 4.667, 3.221], [10.905, 8.998, 1.702], [5.888, 7.1, 5.948], [8.953, 6.908, 12.636], [10.83, 10.365, 11.331], [7.533, 12.122, 10.749], [8.423, 7.039, 3.136], [5.362, 11.994, 2.613], [7.454, 11.106, 5.516], [0.903, 3.961, 12.827], [7.487, 3.62, 0.296], [5.805, 0.452, 13.147], [1.835, 7.263, 5.758], [12.011, 6.425, 4.371], [9.632, 3.34, 3.365], [2.161, 11.713, 4.447], [1.33, 3.78, 7.23], [10.821, 4.672, 0.423], [5.835, 1.95, 9.745], [11.89, 3.471, 10.391], [0.23, 10.358, 0.23], [9.745, 5.091, 6.923], [10.056, 11.742, 8.002], [8.41, 4.917, 10.109], [6.171, 1.754, 6.02], [12.53, 2.462, 5.415], [13.357, 13.283, 11.742], [7.183, 9.547, 0.543], [1.914, 7.761, 11.598], [3.75, 5.003, 9.669], [3.409, 11.336, 11.769], [4.459, 8.788, 9.412], [8.977, 1.778, 7.96], [12.87, 10.082, 5.113], [5.461, 6.569, 12.361], [4.076, 11.977, 7.867], [0.752, 13.261, 6.957], [2.331, 13.341, 1.162], [9.84, 0.174, 4.843], [10.524, 12.688, 0.775], [4.018, 7.837, 2.85]], "Si": [[2.599, 9.618, 10.466], [8.85, 8.127, 1.132], [1.526, 12.067, 12.865], [3.919, 7.0, 10.747], [10.451, 7.877, 3.635], [11.989, 11.738, 12.798]]}}, "run_times": ["a learned potential's quench at 0.5 K/ps in LAMMPS, 4 melts to a run, 4 runs (400 atoms): 5,688 to 6,184 s each on 4 vCPUs (AMD EPYC).", "a learned potential's quench of 6 small cells in LAMMPS (78 atoms): 211 s on 4 vCPUs (AMD EPYC).", "r²SCAN-D3 relaxation, 6 runs (78 to 83 atoms): 204 to 625 s each on 16 vCPUs (AMD EPYC).", "r²SCAN-D3 single point, 6 runs (78 to 83 atoms): 16 to 50 s each on 16 vCPUs (AMD EPYC, Intel Xeon).", "HSE06 single point, 6 runs (78 to 83 atoms): 30 to 94 s each on 16 vCPUs (AMD EPYC, Intel Xeon)."]}